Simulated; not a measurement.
{"material": "Amm2 BaTiO₃(100) on Fm-3m PbSe(100)", "family": "junctions of semiconductors and insulators", "design": {"substrate": "PbSe", "film": "BaTiO3 Amm2", "fit": 1}, "method": "One abrupt interface between two stoichiometric slabs in vacuum, at 0 K, with the film strained to the substrate. The bulk runs that line the slabs up are on that build too, but HSE06's edges are from an earlier one, and keep the places that they have there against the middle of r²SCAN+rVV10's gap. Indices are on the axes of each space group's standard setting. Each crystal was relaxed beforehand in r²SCAN+rVV10 in VASP. The learned potential PET-MAD ranked its faces and endings, and with D3 chose the arrangement, and but for magnetic metals and some other magnets set the film's thinning and inner displacements and each slab's far face, which DFT at first holds as they are. On earlier builds of our DFT code (PAW, 480 eV, dipole correction), r²SCAN+rVV10 first relaxed up to 6 Å on each side of the interface, and the same atoms of each slab alone, for up to three pairs of endings. The reported pair is the one that then had the highest work of separation less the cost of its two cuts, which is the potential's less what the bare slabs gain in DFT. Our DFT code's own optimiser moved every atom of the film, in the joined cell and alone, and the substrate's outer layers in the joined cell. The bare substrate stayed as it was. In the joined cell the film also started from the evenly strained crystal's heights, and the lower result counts. Band edges are those of the unstrained bulk crystals in HSE06, plus any spin–orbit shift, lined up by the atoms' potentials in each slab's middle, and followed to the interface along any field there. The spin–orbit shifts of PbSe are HSE06's own, on that build. They're how far the whole zone's edges move, against the mean potential, when the coupling is turned on. The spin–orbit shifts of BaTiO₃ are from r²SCAN in VASP.", "check_against_measurements": {"summary": "The valence offsets were compared with published measurements on 103 pairs, whatever face was measured, and the conduction offsets on 40, many of them derived from measured gaps. They were 0.91 and 0.93 eV off (root mean square). Half of the valence offsets were within 0.38 eV, but 19 missed by over 1 eV, and the worst by 3.9 eV. Sorted afterwards, those with a face that is said to be made neutral by a partly filled plane, or with a warning of a field, did no better than predicting no change, and those with a gap of over 6 eV were about 1.2 eV off. The work and the dipole are unchecked. About a fifth of the library was added after this comparison: most of its magnets, ordered alloys and semimetals, every crystal of over 24 atoms, and those with Pr, Nd or a noble gas.", "properties": {"valence offset": {"bar": "missed, with a mean error in a change of 0.92 eV, against a bar of 0.35 and 1.76 for predicting no change", "least_change_taken_as_resolved": "0.95 eV"}, "conduction offset": {"bar": "missed, with a mean error in a change of 0.70 eV, against a bar of 0.35 and 1.42 for predicting no change", "least_change_taken_as_resolved": "0.95 eV"}}}, "known_limit": "Our DFT code often warns that a k-mesh, which is shifted off Γ, lacks the crystal's symmetry. For 107 bulk crystals with that warning, the HSE06 gaps were within 0.1 eV of VASP's. Its effect on the slabs is untested.", "warnings": ["Nothing tests how far the two crystals would react in time, or whether this interface could be grown. Other faces, endings or oxygen contents can give very different values."], "caution": "Some of these results are doubtful; see the notes after them.", "substrate": {"formula": "PbSe", "space_group": "Fm-3m", "lattice_lengths_A": [6.145, 6.145, 6.145], "face": "(100)", "cells_in_the_ending": 1, "outer_planes_before_relaxing": "PbSe, PbSe at 3.1 Å", "on_the_relaxed_bare_face": "each element's outermost atom lies at a depth of 0.0 Å for Se and 0.0 Å for Pb", "hse06_gap_eV": 0.15, "r2scan_rvv10_gap_without_spin_orbit_coupling_eV": 0.57, "spin_orbit_coupling_included": true, "bare_ionisation_energy_eV": 4.46, "bare_electron_affinity_eV": 4.31}, "film": {"formula": "BaTiO3", "space_group": "Amm2", "lattice_lengths_A": [3.972, 5.668, 5.683], "face": "(100)", "cells_in_the_ending": 1, "outer_planes_before_relaxing": "BaO, TiO₂ at 2.0 Å", "on_the_relaxed_bare_face": "each element's outermost atom lies at a depth of 0.0 Å for O, 0.0 Å for Ba and 1.9 Å for Ti", "note": "The lattice lengths are the unstrained crystal's, and the bare levels the strained film's.", "hse06_gap_eV": 3.52, "r2scan_rvv10_gap_without_spin_orbit_coupling_eV": 2.44, "spin_orbit_coupling_included": true, "bare_ionisation_energy_eV": 3.71, "bare_electron_affinity_eV": 0.2}, "fit": "5 cells of BaTiO₃(100) on 4 of PbSe(100), with [01-3] along [011], in 75.5 Å² and 189 atoms; the film is strained by −3.0% and −3.3% in the plane, and started at +5.1% along its normal", "values": {"valence_offset_eV": null, "conduction_offset_eV": null, "work_of_separation_J_per_m2": null, "shortest_distance_across_A": 3.41, "interface_dipole_eV": null, "alignment": null}, "standard_errors": {"valence_offset_eV": null, "conduction_offset_eV": null, "interface_dipole_eV": null}, "definitions": {"valence_offset_eV": "The film's valence edge less the substrate's.", "conduction_offset_eV": "The film's conduction edge less the substrate's.", "work_of_separation_J_per_m2": "The energy to part the interface into two relaxed slabs, with the film still strained.", "shortest_distance_across_A": "The shortest distance between an atom of the substrate and one of the film.", "interface_dipole_eV": "How far joining raises the film's levels against the substrate's, from where a common vacuum level puts them.", "standard_errors": "Rough allowances for a field in a slab, charge in r²SCAN's bands or a semimetal's gap on the k-mesh. They aren't statistical, and leave out the method's own error."}, "search": ["PbSe ends, before relaxing and in one cell of its face, in PbSe, PbSe at 3.1 Å", "BaTiO₃ ends, before relaxing and in one cell of its face, in BaO, TiO₂ at 2.0 Å"], "other_endings": ["ranked 0.39 J/m² behind, while the films were nearly rigid, was the pair with BaTiO₃ ending in TiO₂, BaO at 2.0 Å", "only the first pair of endings had its film freed, so the others' values aren't given"], "bonding": "shortest distance across 3.41 Å (Ba–Se, the film's atom first); contacts within 1.17 times their covalent radii and 0.7 Å of both atoms' shortest: Ba–Se 6.6 per nm² at 3.41–3.87 Å, Ba–Pb 5.3 per nm² at 3.75–3.80 Å", "structure": {"cell_A": [[8.69, 0.0, 0.0], [0.0, 8.69, 0.0], [0.0, 0.0, 57.6]], "symbols": "Pb Se Pb Se Pb Se Pb Se Pb Se Pb Se Pb Se Pb Se Pb Se Pb Se Pb Se Pb Se Pb Se Pb Se Pb Se Pb Se Pb Se Pb Se Pb Se Pb Se Pb Se Pb Se Pb Se Pb Se Pb Se Pb Se Pb Se Pb Se Pb Se Pb Se Pb Se Pb Se Ti O O Ba O Ti O O Ba O Ti O O Ba O Ti O O Ba O Ti O O Ba O Ti O O Ba O Ti O O Ba O Ti O O Ba O Ti O O Ba O Ti O O Ba O Ti O O Ba O Ti O O Ba O Ti O O Ba O Ti O O Ba O Ti O O Ba O Ti O O Ba O Ti O O Ba O Ti O O Ba O Ti O O Ba O Ti O O Ba O Ti O O Ba O Ti O O Ba O Ti O O Ba O Ti O O Ba O Ti O O Ba O", "substrate_atoms": 64, "positions_from_the_learned_potential_A": [[2.17, 2.17, 7.13], [8.69, 8.68, 7.11], [8.69, 8.69, 10.01], [2.17, 2.17, 10.02], [2.17, 2.17, 13.22], [0.0, 0.0, 13.22], [0.0, 0.0, 16.29], [2.17, 2.17, 16.29], [2.17, 2.17, 19.36], [0.0, 0.0, 19.36], [0.0, 0.0, 22.44], [2.17, 2.17, 22.44], [2.16, 2.15, 25.48], [8.68, 8.65, 25.62], [0.1, 8.6, 28.41], [2.16, 2.13, 28.53], [2.17, 6.52, 7.13], [8.69, 4.34, 7.11], [8.69, 4.34, 10.01], [2.17, 6.51, 10.02], [2.17, 6.52, 13.22], [0.0, 4.35, 13.22], [0.0, 4.35, 16.29], [2.17, 6.52, 16.29], [2.17, 6.52, 19.36], [0.0, 4.35, 19.36], [0.0, 4.35, 22.44], [2.17, 6.52, 22.44], [2.16, 6.49, 25.51], [8.67, 4.31, 25.62], [8.6, 4.21, 28.42], [2.17, 6.47, 28.69], [6.51, 2.17, 7.13], [4.34, 8.68, 7.11], [4.34, 8.69, 10.01], [6.51, 2.17, 10.02], [6.52, 2.17, 13.22], [4.35, 0.0, 13.22], [4.35, 0.0, 16.29], [6.52, 2.17, 16.29], [6.52, 2.17, 19.36], [4.35, 0.0, 19.36], [4.35, 0.0, 22.44], [6.52, 2.17, 22.44], [6.51, 2.15, 25.51], [4.33, 8.66, 25.63], [4.4, 0.08, 28.44], [6.53, 2.11, 28.7], [6.51, 6.52, 7.13], [4.34, 4.34, 7.11], [4.34, 4.34, 10.01], [6.51, 6.51, 10.02], [6.52, 6.52, 13.22], [4.35, 4.35, 13.22], [4.35, 4.35, 16.29], [6.52, 6.52, 16.29], [6.52, 6.52, 19.36], [4.35, 4.35, 19.36], [4.35, 4.35, 22.44], [6.52, 6.52, 22.44], [6.5, 6.49, 25.6], [4.34, 4.31, 25.63], [4.23, 4.4, 28.44], [6.5, 6.48, 28.66], [3.11, 4.7, 50.33], [4.82, 5.47, 50.49], [3.95, 2.86, 50.49], [5.71, 3.8, 48.47], [3.09, 4.65, 48.46], [3.11, 4.67, 46.3], [4.83, 5.52, 46.4], [3.96, 2.91, 46.4], [5.71, 3.8, 44.25], [3.09, 4.66, 44.42], [3.13, 4.68, 42.08], [4.81, 5.5, 42.27], [3.92, 2.9, 42.26], [5.71, 3.8, 40.08], [3.09, 4.66, 40.25], [3.13, 4.68, 37.91], [4.81, 5.5, 38.1], [3.92, 2.9, 38.09], [5.72, 3.8, 35.95], [3.1, 4.66, 36.05], [3.12, 4.66, 33.78], [4.84, 5.53, 33.92], [3.97, 2.92, 33.91], [5.75, 3.77, 31.81], [3.13, 4.64, 31.94], [8.32, 2.96, 50.33], [1.34, 3.73, 50.49], [0.48, 1.12, 50.49], [2.23, 2.06, 48.47], [8.31, 2.91, 48.46], [8.32, 2.93, 46.3], [1.35, 3.78, 46.4], [0.48, 1.17, 46.4], [2.24, 2.06, 44.25], [8.3, 2.92, 44.42], [8.35, 2.94, 42.08], [1.34, 3.76, 42.27], [0.45, 1.16, 42.26], [2.24, 2.06, 40.08], [8.3, 2.92, 40.25], [8.35, 2.94, 37.91], [1.34, 3.76, 38.1], [0.45, 1.16, 38.09], [2.24, 2.06, 35.95], [8.31, 2.92, 36.05], [8.32, 2.94, 33.79], [1.37, 3.8, 33.91], [0.49, 1.19, 33.92], [2.23, 2.06, 31.84], [8.34, 2.95, 31.95], [4.85, 1.22, 50.33], [6.55, 2.0, 50.49], [5.69, 8.07, 50.49], [7.45, 0.32, 48.47], [4.83, 1.18, 48.46], [4.84, 1.2, 46.3], [6.57, 2.04, 46.4], [5.69, 8.12, 46.4], [7.45, 0.32, 44.25], [4.83, 1.18, 44.42], [4.87, 1.21, 42.08], [6.55, 2.02, 42.27], [5.66, 8.12, 42.26], [7.45, 0.32, 40.08], [4.83, 1.18, 40.25], [4.87, 1.21, 37.91], [6.55, 2.02, 38.1], [5.66, 8.12, 38.09], [7.45, 0.33, 35.95], [4.84, 1.19, 36.05], [4.83, 1.17, 33.78], [6.58, 2.06, 33.87], [5.71, 8.14, 33.92], [7.41, 0.34, 31.83], [4.81, 1.16, 31.94], [1.37, 8.17, 50.33], [3.08, 0.26, 50.49], [2.21, 6.34, 50.49], [3.97, 7.27, 48.47], [1.36, 8.13, 48.46], [1.37, 8.15, 46.3], [3.09, 0.3, 46.4], [2.22, 6.39, 46.4], [3.98, 7.27, 44.25], [1.35, 8.13, 44.42], [1.4, 8.16, 42.08], [3.07, 0.29, 42.27], [2.19, 6.38, 42.26], [3.98, 7.27, 40.08], [1.35, 8.13, 40.25], [1.4, 8.16, 37.91], [3.07, 0.29, 38.1], [2.19, 6.38, 38.09], [3.97, 7.27, 35.95], [1.36, 8.14, 36.05], [1.35, 8.15, 33.79], [3.1, 0.31, 33.92], [2.23, 6.4, 33.87], [3.96, 7.23, 31.81], [1.34, 8.17, 31.95], [6.58, 6.44, 50.33], [8.29, 7.21, 50.49], [7.43, 4.6, 50.49], [0.49, 5.53, 48.47], [6.57, 6.39, 48.46], [6.58, 6.41, 46.3], [8.31, 7.26, 46.4], [7.43, 4.65, 46.4], [0.5, 5.53, 44.25], [6.57, 6.4, 44.42], [6.61, 6.42, 42.08], [8.29, 7.24, 42.27], [7.4, 4.64, 42.26], [0.5, 5.53, 40.08], [6.57, 6.4, 40.25], [6.61, 6.42, 37.91], [8.29, 7.24, 38.1], [7.4, 4.64, 38.09], [0.51, 5.54, 35.95], [6.57, 6.4, 36.06], [6.58, 6.4, 33.8], [8.32, 7.27, 33.92], [7.45, 4.66, 33.93], [0.52, 5.58, 31.83], [6.58, 6.4, 31.99]], "relaxed_positions_A": [[2.17, 2.17, 7.13], [8.69, 8.68, 7.11], [8.69, 8.69, 10.01], [2.17, 2.17, 10.02], [2.17, 2.17, 13.22], [0.0, 0.0, 13.22], [0.0, 0.0, 16.29], [2.17, 2.17, 16.29], [2.17, 2.17, 19.36], [0.0, 0.0, 19.36], [0.0, 0.0, 22.44], [2.17, 2.17, 22.44], [2.18, 2.17, 25.5], [8.7, 8.68, 25.61], [0.1, 8.62, 28.44], [2.18, 2.17, 28.49], [2.17, 6.52, 7.13], [8.69, 4.34, 7.11], [8.69, 4.34, 10.01], [2.17, 6.51, 10.02], [2.17, 6.52, 13.22], [0.0, 4.35, 13.22], [0.0, 4.35, 16.29], [2.17, 6.52, 16.29], [2.17, 6.52, 19.36], [0.0, 4.35, 19.36], [0.0, 4.35, 22.44], [2.17, 6.52, 22.44], [2.18, 6.51, 25.56], [8.69, 4.33, 25.61], [8.64, 4.24, 28.44], [2.18, 6.5, 28.6], [6.51, 2.17, 7.13], [4.34, 8.68, 7.11], [4.34, 8.69, 10.01], [6.51, 2.17, 10.02], [6.52, 2.17, 13.22], [4.35, 0.0, 13.22], [4.35, 0.0, 16.29], [6.52, 2.17, 16.29], [6.52, 2.17, 19.36], [4.35, 0.0, 19.36], [4.35, 0.0, 22.44], [6.52, 2.17, 22.44], [6.52, 2.17, 25.56], [4.35, 8.69, 25.62], [4.42, 0.09, 28.46], [6.53, 2.16, 28.6], [6.51, 6.52, 7.13], [4.34, 4.34, 7.11], [4.34, 4.34, 10.01], [6.51, 6.51, 10.02], [6.52, 6.52, 13.22], [4.35, 4.35, 13.22], [4.35, 4.35, 16.29], [6.52, 6.52, 16.29], [6.52, 6.52, 19.36], [4.35, 4.35, 19.36], [4.35, 4.35, 22.44], [6.52, 6.52, 22.44], [6.52, 6.51, 25.6], [4.35, 4.34, 25.62], [4.25, 4.4, 28.46], [6.52, 6.52, 28.57], [3.12, 4.73, 50.12], [4.83, 5.51, 50.27], [3.96, 2.9, 50.27], [5.72, 3.82, 48.25], [3.1, 4.68, 48.25], [3.11, 4.69, 46.1], [4.84, 5.56, 46.18], [3.98, 2.95, 46.18], [5.72, 3.82, 44.13], [3.11, 4.69, 44.17], [3.11, 4.69, 42.03], [4.85, 5.56, 42.1], [3.98, 2.95, 42.1], [5.72, 3.82, 40.05], [3.11, 4.69, 40.09], [3.11, 4.69, 37.95], [4.85, 5.56, 38.02], [3.98, 2.95, 38.02], [5.72, 3.82, 35.97], [3.11, 4.69, 36.02], [3.12, 4.68, 33.84], [4.84, 5.56, 33.92], [3.98, 2.95, 33.91], [5.75, 3.8, 31.9], [3.13, 4.68, 31.96], [8.33, 2.99, 50.12], [1.35, 3.77, 50.27], [0.49, 1.16, 50.27], [2.24, 2.09, 48.25], [8.32, 2.94, 48.25], [8.32, 2.95, 46.1], [1.37, 3.82, 46.18], [0.5, 1.21, 46.18], [2.24, 2.08, 44.13], [8.32, 2.95, 44.17], [8.32, 2.95, 42.03], [1.37, 3.82, 42.1], [0.5, 1.21, 42.1], [2.24, 2.08, 40.05], [8.32, 2.95, 40.1], [8.32, 2.95, 37.95], [1.37, 3.82, 38.02], [0.5, 1.21, 38.02], [2.24, 2.08, 35.97], [8.32, 2.95, 36.02], [8.33, 2.96, 33.84], [1.37, 3.83, 33.91], [0.5, 1.22, 33.92], [2.24, 2.08, 31.9], [8.34, 2.98, 31.96], [4.86, 1.25, 50.12], [6.56, 2.03, 50.27], [5.7, 8.12, 50.27], [7.45, 0.35, 48.25], [4.84, 1.21, 48.25], [4.85, 1.22, 46.1], [6.58, 2.08, 46.18], [5.71, 8.16, 46.18], [7.45, 0.34, 44.13], [4.85, 1.21, 44.17], [4.85, 1.21, 42.03], [6.58, 2.08, 42.1], [5.72, 8.17, 42.1], [7.45, 0.35, 40.05], [4.85, 1.21, 40.09], [4.85, 1.21, 37.95], [6.58, 2.08, 38.02], [5.71, 8.17, 38.02], [7.45, 0.35, 35.97], [4.85, 1.21, 36.02], [4.84, 1.2, 33.84], [6.58, 2.08, 33.89], [5.72, 8.17, 33.92], [7.42, 0.36, 31.9], [4.83, 1.19, 31.96], [1.38, 8.2, 50.12], [3.09, 0.3, 50.27], [2.22, 6.38, 50.27], [3.98, 7.3, 48.25], [1.37, 8.16, 48.25], [1.37, 8.17, 46.1], [3.11, 0.34, 46.18], [2.24, 6.43, 46.18], [3.98, 7.3, 44.13], [1.37, 8.17, 44.17], [1.37, 8.17, 42.03], [3.11, 0.34, 42.1], [2.24, 6.43, 42.1], [3.98, 7.3, 40.05], [1.37, 8.17, 40.1], [1.37, 8.17, 37.95], [3.11, 0.35, 38.02], [2.24, 6.43, 38.02], [3.97, 7.3, 35.97], [1.37, 8.17, 36.02], [1.36, 8.18, 33.84], [3.1, 0.34, 33.91], [2.24, 6.43, 33.89], [3.96, 7.27, 31.9], [1.35, 8.19, 31.96], [6.6, 6.46, 50.12], [8.3, 7.25, 50.27], [7.44, 4.64, 50.27], [0.5, 5.56, 48.25], [6.58, 6.42, 48.25], [6.59, 6.43, 46.1], [8.32, 7.29, 46.18], [7.45, 4.69, 46.18], [0.5, 5.56, 44.13], [6.58, 6.43, 44.17], [6.58, 6.43, 42.03], [8.32, 7.3, 42.1], [7.45, 4.69, 42.1], [0.5, 5.56, 40.05], [6.58, 6.43, 40.1], [6.58, 6.43, 37.95], [8.32, 7.3, 38.02], [7.45, 4.69, 38.02], [0.51, 5.56, 35.97], [6.58, 6.43, 36.03], [6.58, 6.43, 33.85], [8.33, 7.3, 33.92], [7.45, 4.69, 33.92], [0.52, 5.6, 31.9], [6.59, 6.42, 32.0]], "largest_force_eV_per_A": 0.012}, "notes_on_the_results": {"warnings": ["Spin–orbit coupling may close or invert PbSe's gap, so its edges may be out by a few tenths of an eV.", "Alone, the slab of BaTiO₃ carries a field, by which its bare levels were moved 0.17 eV.", "The film is thin, and has vacuum above it, so one under an electrode could keep more polarisation. Where the cell is wide enough, it may have lost its field by splitting into columns that are polarised in opposite directions, in a pattern that depends on the cell and can differ between the joined cell and the film alone. The comparison with measurements had nearly rigid films, and doesn't test a freed one.", "The pairs of endings were ranked with nearly rigid films, and another could come first if its film were freed too. The standard errors don't allow for that, or for a tie.", "In r²SCAN+rVV10 the joined cell has next to no gap, so charge may have passed between the crystals, which can keep the film polarised there. Its structure and bonding are less sure for that.", "The comparison with measurements had no search of the whole zone, and took every spin–orbit shift from r²SCAN, so it doesn't test how the edges of PbSe are found here."], "why_null": "Values of valence_offset_eV, conduction_offset_eV, work_of_separation_J_per_m2, interface_dipole_eV and alignment that aren't known to be sound are left out."}, "run_times": ["structure search with the learned potential PET-MAD and D3 (189 atoms): 480 s on 16 vCPUs (AMD EPYC).", "r²SCAN+rVV10 potentials and edges of a bulk crystal in our DFT code, 2 runs (2 to 5 atoms): 4 to 17 s each on 16 vCPUs (AMD EPYC, Intel Xeon).", "HSE06 band edges of a bulk crystal in our DFT code, 2 runs (2 to 5 atoms): 6 to 19 s each on 16 vCPUs (AMD EPYC, Intel Xeon).", "r²SCAN+rVV10 relaxation of a slab in our DFT code, 4 runs (64 to 189 atoms): 78 to 1,908 s each on 16 vCPUs (Intel Xeon).", "r²SCAN+rVV10 single point of a slab in our DFT code, 2 runs (189 atoms): 427 to 514 s each on 60 vCPUs (Intel Xeon).", "r²SCAN+rVV10 single point of a slab in our DFT code, 2 runs (64 to 125 atoms): 47 to 246 s each on 16 vCPUs (AMD EPYC, Intel Xeon).", "r²SCAN+rVV10 relaxation of a slab in our DFT code (125 atoms): 987 s on 16 vCPUs (Intel Xeon).", "r²SCAN+rVV10 single point of a slab in our DFT code (125 atoms): 839 s on 16 vCPUs (Intel Xeon).", "r²SCAN+rVV10 single point of a slab in our DFT code, 3 runs (189 atoms): 332 to 749 s each on 32 vCPUs (AMD EPYC, Intel Xeon).", "r²SCAN+rVV10 single point of a slab in our DFT code, 3 runs (64 to 125 atoms): 43 to 628 s each on 16 vCPUs (AMD EPYC, Intel Xeon).", "potentials and band edges of a bulk crystal in our DFT code, in r²SCAN+rVV10, 2 runs (2 to 5 atoms): 5 to 8 s each on 16 vCPUs (AMD EPYC).", "r²SCAN+rVV10 relaxation of a slab in our DFT code, by its own optimiser, 3 runs (125 to 189 atoms): 170 to 351 s each on 32 vCPUs (AMD EPYC, Intel Xeon).", "HSE06 band edges of PbSe, at listed points and over the zone, in our DFT code (2 atoms): 9 s on 16 vCPUs (Intel Xeon).", "HSE06 band edges of PbSe over the zone, without and with spin–orbit coupling, each started from r²SCAN, in our DFT code (2 atoms): 41 s on 16 vCPUs (Intel Xeon).", "HSE06 band edges of BaTiO₃, at listed points and over the zone, in our DFT code (5 atoms): 12 s on 16 vCPUs (Intel Xeon)."]}